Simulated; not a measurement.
{"film": "amorphous In–Ga–Zn oxide (In:Ga:Zn = 2:1:2)", "defect": "an oxygen vacancy", "series": "Oxygen vacancies in amorphous In–Ga–Zn oxide (In:Ga:Zn = 2:1:2), from site to site", "method": "Plane-wave PAW DFT in our DFT code, at the one k-point (¼, ¼, ¼) and at the film's own fixed lattice. r²SCAN found the structures, with the middle of a smooth cutoff at 330 eV in the searches and then at 540 eV. HSE06, DD-PBE0 and HISS are single points at those structures, at 510 eV. DD-PBE0 has 1/ε∞ = 0.265 of exact exchange, by the film's calculated ε∞, and HISS is a double range-separated hybrid. An even number of electrons was relaxed without spin, and then tested for a lower magnetic state in r²SCAN, but in the hybrids only at saddles with a narrow gap. \"HSE06, relaxed\" is no single point, but has each structure converged again in HSE06. At each charge DFT relaxed starting structures about the site, and for a full shell that stayed there a learned potential proposed more. The lowest form at the site was taken, which needn't be the lowest in the cell. Where hops were searched, it then settled, step by step, into any lower minimum that it reaches with its electrons kept, either over less than 0.2 eV or, if that minimum is no hop away, by a way no higher than its lowest hop. Values are for the settled form unless they say otherwise. A vacancy lies at that O site of the perfect film which is left over when all O are matched to those by the least movement, so it can move while trapped electrons stay on some of the same metals. An ionised one often settles at another site, and its main level then includes that move. Annealing, which wasn't done, would let an ionised one find lower sites and the glass close up further about it, and so raise its levels. A hop moves an O or H by over 1.5 Å to another site, or changes what an H is bonded to. It keeps any trapped electrons at every minimum and saddle on its way, and in r²SCAN has a barrier back of at least 0.15 eV. Its barrier is r²SCAN's highest saddle over the start, with no zero-point energy or correction for images. Where it has several, those within 0.1 eV of that one were tested too, and some lower ones, as where its prefactor is large. Its rate adds the waiting time over any of them that lengthens the wait by a quarter or more in some method. An untested one may still be the slowest. A rate is along that one way, and counts no time in any minimum but the start. A hop's end may fall further. A single hop may be undone, so these aren't the activation energies of diffusion. Climbing-image nudged elastic bands (NEBs) ran towards the likeliest neighbouring minima. A saddle was sought at each hump, and any that converged was relaxed down both sides, until saddles, or NEBs with no hump, joined the two ends, or a few rounds had run. The lowest hops found are given, with each sort of end in turn. Rates are from harmonic transition-state theory with quantum modes and no thermal expansion, times Skodje and Truhlar's tunnelling factor for a parabolic barrier. A prefactor is one saddle's rate divided by exp(−barrier/kT), so it includes the zero-point energy, which the barrier leaves out. Every method's rate has r²SCAN's prefactor, in which any other mode within 15 cm⁻¹ of zero counts as 15. The modes are the whole cell's, at the lower cutoff. Structures and charges are r²SCAN's. In, Ga and Zn count as bonded to O within 2.65, 2.35 and 2.5 Å, and to H within 2.45, 2.2 and 2.25. A bond to O is broken or made if it passes that by 0.15 Å on both sides. Coordinates are in Å from the O, the vacant site, the H or the middle of two H.", "film's_making": "The film is modelled by 7 cubic, periodic and stoichiometric cells of 161 atoms, with no surface and no hydrogen of their own. A learned potential cooled each from a melt, at 10 K/ps from 1,900 to 700 K, at no pressure. 1 more of this film's cells was dropped for beginning to crystallise. r²SCAN relaxed the cells to zero pressure, though a cube keeps a shear stress of about 1 GPa, and aged them: it put a vacancy (neutral, and +2) or a proton at each O, or a hydride beside each metal atom, relaxed, undid that and relaxed again, and kept any form that was over 0.04 eV lower with no O–O or metal–metal bond. A wider search can still find lower ones. A sputtered or ALD film isn't made so, and its structure may differ.", "known_errors": "At 34 sites r²SCAN's search was repeated with twice the effort and another seed. Of their 50 lowest barriers, 37 stayed within 0.05 eV. The rest moved by a median of 24%, and three several-fold, mostly as the defect began in another form. At the full cutoff and with opposite finite differences, 12 hops' r²SCAN prefactors moved by 0.08 of a decade (root mean square; 20%), but the harmonic approximation itself wasn't tested. Converged again in cells eight times as large, in r²SCAN at the lower cutoff, 61 barriers moved by 0.10 eV (root mean square; 12% of their mean), and most where the defect rearranges the film widely. Nine more had saddles whose filled level lay over r²SCAN's conduction edge or within 0.3 eV of it, and at least four of those ionised. Even with their electrons kept at the defect, the nine fell by 25% on average (17% in HSE06 at those structures), and two by over 75%. At the same structures, 31 r²SCAN barriers differed in VASP by 0.05 eV (root mean square; 6%). Against the RPA at the same structures, 36 barriers of defects with H were on average 12% lower in r²SCAN, and 7 to 8% in HSE06 and DD-PBE0, while HISS's scattered by 12%. For 24 of bare vacancies, the root mean square difference was 5% in HSE06 and DD-PBE0, 10% in r²SCAN and 14% in HISS. ", "lab_check": "We found no measured barrier or rate that is known to be this defect's, so these values are unchecked. Models of films' anneals and transistors' drift that were built on like calculations have missed their tests against measurements.", "cell": {"atoms": "In28 Ga14 Zn28 O91", "side_Å": 12.72, "film's_density_g/cm³": 6.03}, "site": "cell 4, site 157 (InGa2), an O that was chosen at random, apart from its cell's others", "charges": [{"charge": "+2", "start": {"vacant_O_site_in_the_perfect_film,_which_isn't_the_chosen_one": {"its_metals_(and_how_many_O_each_has)": "Ga at 1.90 Å (5 O), Zn at 1.93 Å (4 O), In at 2.28 Å (6 O), In at 2.37 Å (6 O)", "Bader_charge_e": -1.3, "electron's_potential_energy_over_the_mean_at_O_eV": 0.17}}, "search": "22 relaxations at neighbouring places, 59 NEBs and 73 saddles, after pooling with another search in this cell", "hops": [{"hop": "the vacancy moves", "saddles_on_the_way": 3, "at_the_highest": "a rearrangement on the way", "film's_change": {"furthest_move": "O by 2.27 Å", "move_over_0.5_Å": "14 O, 3 Zn and 2 In", "bonds_broken": "4 In–O, 1 Ga–O and 5 Zn–O", "bonds_made": "6 In–O, 3 Ga–O and 4 Zn–O"}, "saddle": {"its_unstable_mode_moves_most": "O", "moving_O's_metals": "Ga at 1.93 Å (5 O), In at 2.16 Å (6 O), In at 2.19 Å (6 O)", "atoms_within_3.5_Å_of_the_moving_O_xyz": "O 0.00 0.00 0.00; Ga -1.92 -0.05 -0.12; In 1.90 -0.52 0.89; In 0.20 0.21 -2.17; O -1.71 0.98 -1.79; O 2.29 -0.41 -1.36; O -2.11 1.40 1.16; In -0.05 2.64 0.97; Zn 0.04 -2.86 -0.52; O -2.27 -1.51 1.06; O 1.78 1.62 1.90; O -0.88 -2.01 -2.19; O 1.37 -2.71 0.99; O 1.09 2.14 -2.17; O 1.20 -0.96 2.92", "imaginary_wavenumber_cm⁻¹": 107}, "end": {"metals_about_the_emptied_site": "In2Zn"}, "end_over_the_start_eV": {"r²SCAN": 0.34, "HSE06": 0.61, "DD-PBE0": 0.64, "HISS": 0.85}, "barrier_eV": {"r²SCAN": 0.74, "HSE06": 0.99, "DD-PBE0": 1.02, "HISS": 1.26, "HSE06, relaxed": 1.01}, "barrier's_range_across_methods": {"eV": 0.52, "percent_of_their_mean": 52}, "zero-point_change_eV": -0.07, "rates": {"100 °C": {"prefactor_THz": 1.4, "log10_of_the_rate_per_second": {"r²SCAN": 2.2, "HSE06": -1.3, "DD-PBE0": -1.6, "HISS": -4.9, "HSE06, relaxed": -1.5}, "range_in_decades": 7.0}, "250 °C": {"prefactor_THz": 0.95, "log10_of_the_rate_per_second": {"r²SCAN": 4.9, "HSE06": 2.4, "DD-PBE0": 2.2, "HISS": -0.1, "HSE06, relaxed": 2.2}, "range_in_decades": 5.0}, "400 °C": {"prefactor_THz": 0.81, "log10_of_the_rate_per_second": {"r²SCAN": 6.4, "HSE06": 4.5, "DD-PBE0": 4.3, "HISS": 2.5, "HSE06, relaxed": 4.3}, "range_in_decades": 3.9}}, "notes": ["At the end, relaxing in HSE06 led to another structure, with a move of 0.5 Å, so that has no value."]}, {"hop": "the vacancy moves", "saddles_on_the_way": 3, "film's_change": {"furthest_move": "O by 2.13 Å", "move_over_0.5_Å": "11 O, 3 Zn and 2 In", "bonds_broken": "5 In–O, 1 Ga–O and 7 Zn–O", "bonds_made": "3 In–O, 2 Ga–O and 6 Zn–O"}, "saddle": {"its_unstable_mode_moves_most": "O", "moving_O's_metals": "Zn at 1.96 Å (5 O), In at 2.09 Å (5 O), In at 2.13 Å (5 O)", "atoms_within_3.5_Å_of_the_moving_O_xyz": "O 0.00 0.00 0.00; Zn -0.75 -1.76 0.41; In -0.80 1.06 -1.62; In 0.90 0.21 1.92; Ga 2.13 -1.06 -0.73; O 0.77 -2.28 -1.12; O 2.63 0.15 0.65; O 0.40 2.28 1.73; O -1.95 -0.95 -1.91; O 0.69 -1.96 2.07; O -2.23 -0.53 1.84; Zn 1.39 2.63 0.14; Ga -2.94 0.82 0.79; O -2.46 1.88 -0.70; O 0.54 2.79 -1.53; O 0.06 0.26 -3.33; In -0.37 -1.87 -2.88", "imaginary_wavenumber_cm⁻¹": 102}, "end": {"metals_about_the_emptied_site": "InZn3"}, "end_over_the_start_eV": {"r²SCAN": -0.1, "HSE06": -0.16, "DD-PBE0": -0.15, "HISS": -0.16, "HSE06, relaxed": -0.16}, "barrier_eV": {"r²SCAN": 0.81, "HSE06": 0.78, "DD-PBE0": 0.8, "HISS": 0.89, "HSE06, relaxed": 0.79}, "barrier's_range_across_methods": {"eV": 0.11, "percent_of_their_mean": 13}, "zero-point_change_eV": -0.02, "rates": {"100 °C": {"prefactor_THz": 17.0, "log10_of_the_rate_per_second": {"r²SCAN": 2.3, "HSE06": 2.6, "DD-PBE0": 2.4, "HISS": 1.2, "HSE06, relaxed": 2.5}, "range_in_decades": 1.5}, "250 °C": {"prefactor_THz": 16.0, "log10_of_the_rate_per_second": {"r²SCAN": 5.4, "HSE06": 5.7, "DD-PBE0": 5.5, "HISS": 4.6, "HSE06, relaxed": 5.6}, "range_in_decades": 1.0}, "400 °C": {"prefactor_THz": 16.0, "log10_of_the_rate_per_second": {"r²SCAN": 7.1, "HSE06": 7.3, "DD-PBE0": 7.2, "HISS": 6.5, "HSE06, relaxed": 7.3}, "range_in_decades": 0.8}}}, {"hop": "the vacancy moves", "saddles_on_the_way": 3, "at_the_highest": "a rearrangement on the way", "film's_change": {"furthest_move": "O by 1.87 Å", "move_over_0.5_Å": "9 O, 2 Zn, 2 Ga and 1 In", "bonds_broken": "2 In–O, 2 Ga–O and 5 Zn–O", "bonds_made": "3 In–O, 3 Ga–O and 1 Zn–O"}, "saddle": {"its_unstable_mode_moves_most": "Ga", "moving_O's_metals": "Zn at 1.89 Å (4 O), Zn at 1.99 Å (4 O), In at 2.09 Å (5 O)", "atoms_within_3.5_Å_of_the_moving_O_xyz": "O 0.00 0.00 0.00; Zn -1.56 -1.07 0.03; Zn 1.35 -1.46 0.13; In 0.01 1.52 1.44; Ga -0.38 0.32 -2.38; O 1.33 -0.24 -2.19; Zn 2.21 1.09 -0.95; O 1.04 2.51 -0.14; O -0.32 -2.70 0.13; O -1.39 1.75 -1.97; O -2.28 -1.09 1.87; O 1.59 -1.73 2.11; O -1.46 -1.18 -2.71; O -0.10 0.56 3.28; O -1.83 2.39 1.42", "imaginary_wavenumber_cm⁻¹": 101}, "end": {"metals_about_the_emptied_site": "InGaZn3"}, "end_over_the_start_eV": {"r²SCAN": 0.71, "HSE06": 0.74, "DD-PBE0": 0.76, "HISS": 0.8, "HSE06, relaxed": 0.74}, "barrier_eV": {"r²SCAN": 1.06, "HSE06": 1.1, "DD-PBE0": 1.13, "HISS": 1.24, "HSE06, relaxed": 1.11}, "barrier's_range_across_methods": {"eV": 0.18, "percent_of_their_mean": 16}, "zero-point_change_eV": -0.01, "rates": {"100 °C": {"prefactor_THz": 1.1, "log10_of_the_rate_per_second": {"r²SCAN": -2.3, "HSE06": -2.9, "DD-PBE0": -3.2, "HISS": -4.7, "HSE06, relaxed": -3.0}, "range_in_decades": 2.4}, "250 °C": {"prefactor_THz": 1.0, "log10_of_the_rate_per_second": {"r²SCAN": 1.8, "HSE06": 1.4, "DD-PBE0": 1.2, "HISS": 0.1, "HSE06, relaxed": 1.3}, "range_in_decades": 1.7}, "400 °C": {"prefactor_THz": 1.0, "log10_of_the_rate_per_second": {"r²SCAN": 4.1, "HSE06": 3.7, "DD-PBE0": 3.6, "HISS": 2.7, "HSE06, relaxed": 3.7}, "range_in_decades": 1.3}}}]}, {"charge": "0", "start": {"vacant_O_site_in_the_perfect_film": {"its_metals_(and_how_many_O_each_has)": "Ga at 1.78 Å (4 O), Ga at 1.91 Å (5 O), In at 2.15 Å (6 O)", "Bader_charge_e": -1.32, "electron's_potential_energy_over_the_mean_at_O_eV": 0.33}, "trapped_electrons": {"of_the_highest_filled_level": "Ga with 3 O has 25% (and gains 0.76 e), In with 5 O has 12% (and gains 0.37 e)", "closest_of_those_metals": "Ga–In at 2.73 Å, against 3.46 in the perfect film"}}, "search": "14 relaxations at neighbouring places, 15 NEBs and 19 saddles", "ionising": "It can give electrons to the conduction band. In r²SCAN the lowest such way found has its top 0.11 eV over the start. That is only an upper bound, and has no rate, since the band lies well over its true edge at this k-point. That way is lower than any hop that was found at this charge, so in r²SCAN it would probably ionise first.", "hops": [{"hop": "the vacancy moves", "saddles_on_the_way": 2, "film's_change": {"furthest_move": "O by 2.67 Å", "move_over_0.5_Å": "3 O, 1 Zn and 1 Ga", "bonds_broken": "2 Ga–O and 2 Zn–O", "bonds_made": "2 In–O, 1 Ga–O and 1 Zn–O"}, "saddle": {"its_unstable_mode_moves_most": "O", "moving_O's_metals": "Ga at 1.82 Å (3 O), Zn at 2.10 Å (5 O), Ga at 2.17 Å (4 O)", "atoms_within_3.5_Å_of_the_moving_O_xyz": "O 0.00 0.00 0.00; Ga -0.35 0.69 1.65; Zn 1.23 -0.22 -1.68; Ga 1.70 -0.62 1.21; O 1.17 1.73 -1.84; O 2.82 -0.22 -0.26; O -2.51 -1.53 0.12; O 0.68 -1.96 -2.14; Zn -1.48 -1.97 1.74; Ga -0.53 2.45 -1.80; O -2.06 0.22 2.35; In -1.19 -2.68 -1.54; In -3.14 -0.04 -1.18; O -2.00 1.44 -2.30; O -0.30 2.31 2.51; O 2.13 -2.49 1.17", "imaginary_wavenumber_cm⁻¹": 161}, "end": {"trapped_electrons": {"in_a_bond_whose_level_is_mixed_with_r²SCAN's_highest_valence_state,_or_lies_under_it": "Ga with 3 O (and gains 0.55 e), Ga with 3 O (and gains 0.69 e)", "closest_of_those_metals": "Ga–Ga at 2.48 Å, against 3.18 in the perfect film"}, "metals_about_the_emptied_site": "Ga2Zn2"}, "end_over_the_start_eV": {"r²SCAN": -0.05, "HSE06": 0.08, "DD-PBE0": 0.06, "HISS": 0.04, "HSE06, relaxed": 0.08}, "barrier_eV": {"r²SCAN": 1.87, "HSE06": 2.09, "DD-PBE0": 2.13, "HISS": 2.33, "HSE06, relaxed": 2.07}, "barrier's_range_across_methods": {"eV": 0.46, "percent_of_their_mean": 22}, "zero-point_change_eV": -0.07, "rates": {"100 °C": {"prefactor_THz": 340.0, "log10_of_the_rate_per_second": {"HSE06": -13.8, "DD-PBE0": -14.2, "HISS": -16.9, "HSE06, relaxed": -13.4}, "range_in_decades": 3.5}, "250 °C": {"prefactor_THz": 290.0, "log10_of_the_rate_per_second": {"HSE06": -5.7, "DD-PBE0": -6.0, "HISS": -8.0, "HSE06, relaxed": -5.5}, "range_in_decades": 2.5}, "400 °C": {"prefactor_THz": 260.0, "log10_of_the_rate_per_second": {"HSE06": -1.3, "DD-PBE0": -1.5, "HISS": -3.0, "HSE06, relaxed": -1.1}, "range_in_decades": 2.0}}, "notes": ["At the saddle, in r²SCAN, the highest filled level lies over the conduction edge or within 0.3 eV of it, so in a larger cell the band may take its electrons."]}], "notes": ["At the start, in r²SCAN, the highest filled level lies over the conduction edge or within 0.3 eV of it, so in a larger cell the band may take its electrons."]}], "note_on_the_runs": "A run of rough relaxations has up to four, with the time of all and the steps of the longest.", "run_times": ["rough r²SCAN relaxations of a search, in our DFT code, 11 runs (160 atoms): 58 to 489 s each on 8 vCPUs (AMD EPYC).", "rough r²SCAN bands, with their saddles and descents, in our DFT code, 74 runs (160 atoms): 84 to 1,822 s each on 8 vCPUs (AMD EPYC, AMD EPYC 9755, Intel Xeon).", "a rough r²SCAN saddle and its descents, in our DFT code, 4 runs (160 atoms): 198 to 367 s each on 4 vCPUs (AMD EPYC, AMD EPYC 9755).", "r²SCAN saddle search and single point, in our DFT code, 5 runs (160 atoms): 219 to 858 s each on 8 vCPUs (AMD EPYC, AMD EPYC 9755, Intel Xeon).", "single points in HSE06, DD-PBE0, HISS, with the search for lower states, in our DFT code, 4 runs (160 atoms): 37 to 51 s each on one H100.", "HSE06 saddle search and single point, in our DFT code, 2 runs (160 atoms): 26 to 35 s each on one H100.", "r²SCAN relaxation and single point, in our DFT code, 4 runs (160 atoms): 220 to 319 s each on 8 vCPUs (AMD EPYC, AMD EPYC 9755).", "HSE06 relaxation and single point, in our DFT code, 2 runs (160 atoms): 23 to 25 s each on one H100.", "the whole cell's rough r²SCAN force constants, by finite differences, in our DFT code, 6 runs (160 atoms): 161 to 214 s each on one H100.", "single points in HSE06, DD-PBE0, HISS, with the search for lower states, in our DFT code, 4 runs (160 atoms): 41 to 102 s each on one H200.", "HSE06 saddle search and single point, in our DFT code, 2 runs (160 atoms): 29 s each on one H200.", "HSE06 relaxation and single point, in our DFT code, 2 runs (160 atoms): 24 to 26 s each on one H200.", "the whole cell's rough r²SCAN force constants, by finite differences, in our DFT code, 3 runs (160 atoms): 172 to 201 s each on one H200.", "single points in r²SCAN, HSE06, DD-PBE0, HISS, with the search for lower states, in our DFT code, 6 runs (160 atoms): 38 to 45 s each on one H100."]}